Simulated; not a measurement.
{"material": "amorphous Si₇₉Y₂₁ oxynitride with 9% N", "family": "silicate, aluminate and oxynitride glasses", "design": {"Al": 0, "Mg": 0, "Sr": 0, "La": 0, "Y": 21, "Sc": 0, "Ta": 0, "Ti": 0, "nitrogen": 9}, "nominal_atomic_percent": {"Si": 28.08, "Y": 7.46, "O": 58.66, "N": 5.8}, "method": "One small cell of this glass, which a learned potential quenched from the melt. r²SCAN in the DFT code relaxed the atoms without spin, in a cell whose volume the potential had set, and HSE06 was run on the result. A gap lies between a cell's highest filled and lowest empty levels at Γ, so tail and defect states count. The formation energy is from the elements' crystals and O₂ and N₂ molecules, with no correction. The quench is many orders of magnitude faster than any real melt's, and the glass has no hydrogen or pores, so a deposited film may be denser or lighter. This composition may crystallise, unmix or lose nitrogen when it is really melted.", "check_against_measurements": "None of these values has been checked against measurements.", "atoms_in_the_cell": {"N": 4, "O": 47, "Si": 22, "Y": 6}, "shows_crystalline_order": false, "formation_energy_ev_per_atom": -2.924, "r2scan_gap_ev": 4.434, "hse06_gap_ev": 5.392, "relaxation": {"converged": true, "steps": 6, "energy_change_ev": -0.097, "largest_force_left_ev_per_angstrom": 0.054}, "structure_from_the_learned_potential": {"cubic_cell_side_angstrom": 10.363, "positions_angstrom": {"N": [[8.529, 5.978, 8.231], [9.087, 2.204, 6.434], [9.218, 10.355, 1.447], [6.546, 1.098, 7.392]], "O": [[6.076, 6.336, 7.024], [0.538, 3.454, 4.717], [2.338, 5.338, 4.088], [1.11, 8.865, 4.502], [1.069, 1.142, 5.837], [6.886, 0.907, 2.583], [4.034, 0.743, 2.662], [0.686, 0.101, 9.787], [9.612, 1.239, 3.904], [0.053, 6.285, 10.129], [4.41, 0.188, 5.612], [7.341, 6.615, 3.127], [5.348, 3.047, 2.908], [1.825, 5.312, 8.025], [0.976, 7.101, 6.359], [0.928, 8.429, 0.933], [0.955, 2.88, 8.231], [9.515, 5.224, 2.967], [3.543, 3.528, 8.745], [5.825, 2.473, 9.691], [2.846, 2.754, 3.684], [1.337, 0.55, 2.385], [3.648, 0.965, 9.367], [8.459, 1.814, 9.06], [8.037, 5.479, 5.422], [6.913, 8.842, 1.892], [6.888, 0.181, 10.266], [3.981, 8.801, 0.674], [4.764, 6.928, 9.259], [8.882, 4.26, 0.433], [7.824, 6.79, 0.456], [3.579, 8.543, 3.634], [2.69, 3.647, 6.205], [3.616, 2.676, 0.946], [9.534, 7.356, 4.494], [5.404, 8.913, 7.591], [6.768, 2.299, 4.937], [10.242, 2.689, 1.89], [2.712, 6.559, 0.703], [9.211, 8.517, 9.645], [1.837, 7.759, 8.835], [7.215, 3.852, 7.211], [5.357, 6.712, 1.44], [7.873, 3.355, 2.756], [6.684, 9.524, 5.346], [3.559, 7.083, 6.958], [9.82, 9.25, 6.622]], "Si": [[8.914, 6.859, 9.606], [6.761, 2.401, 3.339], [1.389, 7.175, 10.28], [10.11, 9.466, 0.266], [9.159, 3.933, 1.959], [2.252, 3.751, 7.78], [6.893, 1.362, 9.091], [2.116, 3.877, 4.682], [4.999, 7.346, 7.697], [5.743, 10.138, 6.516], [7.512, 10.31, 1.375], [4.242, 7.269, 0.382], [4.188, 2.414, 9.728], [6.895, 7.175, 1.687], [8.608, 6.11, 4.035], [10.201, 1.136, 2.389], [7.411, 2.346, 6.453], [2.06, 6.816, 7.495], [7.48, 5.506, 6.983], [0.065, 8.232, 5.574], [3.946, 2.366, 2.527], [10.212, 2.052, 5.207]], "Y": [[2.021, 7.243, 3.263], [2.691, 0.08, 0.654], [2.5, 0.186, 4.44], [10.242, 0.679, 7.755], [5.442, 9.524, 3.644], [9.333, 3.825, 8.776]]}}, "structure_relaxed_by_dft": {"cubic_cell_side_angstrom": 10.363, "positions_angstrom": {"N": [[8.524, 5.972, 8.215], [9.083, 2.191, 6.426], [9.216, 10.36, 1.437], [6.553, 1.09, 7.405]], "O": [[6.063, 6.351, 7.014], [0.545, 3.423, 4.701], [2.322, 5.339, 4.108], [1.113, 8.876, 4.528], [1.053, 1.121, 5.838], [6.884, 0.887, 2.592], [4.025, 0.735, 2.658], [0.702, 0.099, 9.798], [9.587, 1.219, 3.91], [0.052, 6.274, 10.101], [4.446, 0.16, 5.615], [7.336, 6.652, 3.12], [5.358, 3.028, 2.902], [1.835, 5.314, 8.012], [0.969, 7.099, 6.351], [0.923, 8.4, 0.938], [0.973, 2.888, 8.243], [9.494, 5.219, 2.983], [3.566, 3.557, 8.736], [5.833, 2.497, 9.695], [2.858, 2.758, 3.677], [1.329, 0.543, 2.399], [3.659, 0.995, 9.334], [8.457, 1.834, 9.087], [8.015, 5.498, 5.414], [6.895, 8.844, 1.865], [6.857, 0.198, 10.272], [3.961, 8.813, 0.63], [4.75, 6.92, 9.247], [8.877, 4.277, 0.458], [7.822, 6.796, 0.441], [3.573, 8.559, 3.644], [2.688, 3.631, 6.2], [3.616, 2.655, 0.945], [9.527, 7.37, 4.495], [5.399, 8.919, 7.614], [6.767, 2.269, 4.944], [10.238, 2.684, 1.9], [2.71, 6.547, 0.691], [9.224, 8.522, 9.642], [1.839, 7.746, 8.83], [7.213, 3.852, 7.207], [5.346, 6.733, 1.427], [7.875, 3.341, 2.763], [6.712, 9.48, 5.384], [3.554, 7.122, 6.934], [9.799, 9.228, 6.651]], "Si": [[8.913, 6.861, 9.581], [6.768, 2.386, 3.341], [1.391, 7.162, 10.27], [10.124, 9.464, 0.268], [9.16, 3.925, 1.97], [2.263, 3.749, 7.775], [6.897, 1.381, 9.102], [2.115, 3.872, 4.68], [4.987, 7.358, 7.691], [5.77, 10.121, 6.531], [7.505, 10.309, 1.367], [4.227, 7.286, 0.364], [4.199, 2.437, 9.716], [6.889, 7.185, 1.663], [8.598, 6.129, 4.038], [10.197, 1.13, 2.409], [7.413, 2.335, 6.457], [2.063, 6.817, 7.478], [7.454, 5.504, 6.978], [0.054, 8.243, 5.587], [3.954, 2.355, 2.526], [10.205, 2.035, 5.204]], "Y": [[2.026, 7.264, 3.306], [2.714, 0.128, 0.638], [2.534, 0.182, 4.451], [10.249, 0.679, 7.738], [5.474, 9.513, 3.687], [9.348, 3.821, 8.796]]}}, "run_times": ["a learned potential's quench at 7 K/ps in LAMMPS, 4 melts to a run, 4 runs (397 to 402 atoms): 4,011 to 4,076 s each on 4 vCPUs (AMD EPYC).", "a learned potential's quench of 6 small cells in LAMMPS (79 atoms): 309 s on 4 vCPUs (AMD EPYC).", "r²SCAN relaxation, 6 runs (79 to 81 atoms): 27 to 59 s each on 16 vCPUs (AMD EPYC, Intel Xeon).", "r²SCAN single point, 6 runs (79 to 81 atoms): 7 to 13 s each on 16 vCPUs (AMD EPYC, Intel Xeon).", "HSE06 single point, 6 runs (79 to 81 atoms): 11 to 14 s each on 16 vCPUs (AMD EPYC)."]}